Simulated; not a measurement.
{"property": "how strain changes a point defect's energies", "host": "zinc-blende InP", "formula": "InP", "defect": "P on a site of In paired with a vacancy of In", "symbol": "P_In–v_In", "method": "Plane-wave PAW DFT, in a supercell of 256 sites with one k-point away from Γ, Gaussian smearing of 0.01 eV and no symmetry, at 0 K and without vibrations, dispersion or spin–orbit coupling. Each charge starts from its own lowest site, structure and spin, which a search of many sites, rebonded shapes and random moves had found in r²SCAN and HSE06, without strain and with an older build. HSE06 relaxed the atoms to 0.005 eV/Å without strain, and to 0.01 at each strain of the series. DD-r²SCAN and r²SCAN each moved the atoms again, without strain. Each method has its own lattice and elastic constants, and its cutoff's middle is 390 eV in HSE06, 450 eV in DD-r²SCAN and 450 eV in r²SCAN. DD-r²SCAN is a dielectric-dependent global hybrid on r²SCAN, whose 10.3% of exact exchange is the inverse of r²SCAN's optical permittivity. Each relaxed cell was searched for lower electronic states. A strained one starts from the unstrained structure and magnetic order, so another form may come lower under strain. Dipoles come from the stress less the perfect supercell's, averaged over the defect's own symmetry. Charged formation energies have Kumagai and Oba's correction, with r²SCAN's static permittivity and its slope in the strain. Their dipoles take the band edge's own slope, in place of the program's estimated offset.", "known_error": "Against measurements, and as a share of their mean size, HSE06 missed the volumes of 12 dopants in Si, Ge, GaAs and diamond by 20% on average, the pressure shifts of 16 levels in Si, Ge, GaAs and InP by 19%, and the traceless dipoles of 6 defects in Si and diamond by 26%, with every clear sign right. Most of those levels' shifts are largely the band's own. No other host was checked, and so no oxide or nitride.", "definitions": "Strain and stress are positive in tension. The conventional cell's a lies along x and its b in the plane of x and y, and tensors are listed as xx, yy, zz, yz, xz and xy. The elastic dipole is minus the formation energy's slope in the strain, with the atoms' chemical potentials fixed. The relaxation volume is that energy's slope in the pressure, where 1 Å³ is 6.24 meV/GPa. It's the crystal's change of volume at a fixed number of sites. An atom's listed neighbours are only its nearest, and may leave out bonds that are over about a tenth longer. So these volumes and the series leave out the new site that a vacancy's atom may take elsewhere, which its formation volume and enthalpy would include. A charged defect's values depend on where its electrons go, and have the Fermi level tied to the valence band's top unless they name the conduction band. Where a strain splits either edge, dipoles and slopes take its mean, while the series takes the highest valence state and the lowest conduction one. Under biaxial strain the crystal is a film on the named plane with a free face, and under uniaxial stress a bar along the named direction with free sides, both by linear elasticity. Slopes are for the printed orientation under each equivalent plane or direction. The series takes at each sign the one that lowers the energy most, as if the defect could turn.", "notes": ["By the search it can also take the charge 0 and +1, at which it wasn't strained."], "host_crystal": {"space_group": "F-43m", "a_b_c_Å": {"HSE06": [5.902, 5.902, 5.902], "DD-r²SCAN": [5.892, 5.892, 5.892], "r²SCAN": [5.907, 5.907, 5.907]}, "volume_per_atom_Å3": {"HSE06": 25.7, "DD-r²SCAN": 25.57, "r²SCAN": 25.76}, "bulk_modulus_GPa": {"HSE06": 69, "DD-r²SCAN": 71, "r²SCAN": 68}, "elastic_constants_in_HSE06_GPa": {"C11": 100, "C12": 54, "C44": 47}, "band_gap_eV": {"HSE06": 1.36, "DD-r²SCAN": 1.53, "r²SCAN": 1.03}, "gap_under_pressure_meV_per_GPa": {"HSE06": 88.5, "DD-r²SCAN": 87.7, "r²SCAN": 85.5}, "dipole_to_add_per_unit_charge_for_the_conduction_band_in_HSE06_eV": [6.1, 6.1, 6.1, 0.0, 0.0, 0.0]}, "states": [{"charge": -1, "net_spin_μB": 0, "structure_in_HSE06": {"point_group_within_0.04_Å": "m", "in_words": "One P has 4 P at 2.19 to 2.27 Å, and lies on a site of In, which in the perfect crystal has 4 neighbours at a mean 2.56 Å. A site of In, which in the perfect crystal has 4 neighbours at a mean 2.56 Å, is empty, with 3 P at 2.22 to 2.25 Å and 1 P at 2.54 Å from its middle. The host's other largest moves are P by 0.41 Å, P by 0.35 Å, P by 0.34 Å and P by 0.33 Å.", "nearest_atoms_Å": ["P -0.03 1.49 1.49", "P -1.08 0.13 0.13", "P 1.29 -2.81 -0.23", "P 1.29 -0.23 -2.81", "P -1.26 -2.79 -2.79", "P 1.32 2.75 0.18", "P 1.32 0.18 2.75", "P -1.28 2.83 2.83"]}, "Bader_charges_and_volumes_in_HSE06": "P +0.00 e and 18.6 Å³; the perfect host's In +0.99 e and 21.4 Å³; the perfect host's P -0.99 e and 30.0 Å³", "elastic_dipole_eV": {"HSE06": [-18.1, -15.2, -15.2, 2.1, 0.1, 0.1], "DD-r²SCAN": [-18.4, -15.6, -15.6, 1.9, 0.1, 0.1], "r²SCAN": [-18.0, -15.3, -15.3, 1.8, 0.1, 0.1]}, "relaxation_volume_Å3": {"HSE06": -37.4, "DD-r²SCAN": -37.2, "r²SCAN": -38.0}, "relaxation_volume_with_the_Fermi_level_at_the_conduction_band_Å3": {"HSE06": -51.6, "DD-r²SCAN": -51.2, "r²SCAN": -51.7}, "slopes_of_the_formation_energy": {"meV_per_%_of_biaxial_strain": {"(0 0 1), (0 1 0)": {"HSE06": 170, "DD-r²SCAN": 170, "r²SCAN": 166}, "(1 0 0)": {"HSE06": 111, "DD-r²SCAN": 111, "r²SCAN": 109}}, "meV_per_%_of_strain_under_uniaxial_stress": {"[1 1 0], [1 0 1]": {"HSE06": 83, "DD-r²SCAN": 83, "r²SCAN": 81}, "[1 -1 0], [1 0 -1]": {"HSE06": 85, "DD-r²SCAN": 85, "r²SCAN": 84}, "[0 1 1]": {"HSE06": 34, "DD-r²SCAN": 36, "r²SCAN": 36}, "[0 1 -1]": {"HSE06": 76, "DD-r²SCAN": 74, "r²SCAN": 73}}}}], "agreement_of_the_methods": "Each of the defect's volumes and slopes has 3 methods. Of the 8 that aren't close to zero, they agree on every sign, and their range is a median 2% of the largest size.", "series_in_HSE06": {"hydrostatic_pressure": {"volume_change_%": [-1.5, 0.0, 1.5], "pressure_GPa": [1.08, 0.0, -1.0], "band_gap_eV": [1.456, 1.364, 1.272], "charge_-1": {"change_in_formation_energy_meV": [-260, 0, 228], "mean_distance_from_P_to_its_4_nearest_P_Å": [2.237, 2.247, 2.256], "mean_distance_from_an_empty_site_of_In_to_its_neighbours_Å": [2.26, 2.306, 2.351]}}, "biaxial_strain_on_(0 0 1)_unless_another_is_named": {"strain_%": [-2.0, -1.0, 0.0, 1.0, 2.0], "stress_GPa": [-2.05, -0.99, 0.0, 0.94, 1.82], "volume_change_per_unit_strain": 0.93, "band_gap_eV": [1.398, 1.384, 1.364, 1.24, 1.119], "rise_of_the_valence_top_beyond_its_mean_slope_meV": [75, 36, 0, 66, 127], "what_spin–orbit_coupling_would_add_to_that_rise_meV": [-3, -2, 0, -21, -28], "charge_-1": {"plane": ["(0 0 1)", "(0 0 1)", null, "(1 0 0)", "(1 0 0)"], "change_in_formation_energy_meV": [-465, -219, 0, 33, 48], "mean_distance_from_P_to_its_4_nearest_P_Å": [2.234, 2.24, 2.247, 2.251, 2.255], "mean_distance_from_an_empty_site_of_In_to_its_neighbours_Å": [2.258, 2.282, 2.306, 2.339, 2.374]}}, "uniaxial_stress_along_[1 1 0]_unless_another_is_named": {"strain_%": [-1.0, 0.0, 1.0], "stress_GPa": [-0.97, 0.0, 0.94], "volume_change_per_unit_strain": 0.46, "band_gap_eV": [1.339, 1.364, 1.302], "rise_of_the_valence_top_beyond_its_mean_slope_meV": [51, 0, 32], "what_spin–orbit_coupling_would_add_to_that_rise_meV": [-18, 0, -8], "charge_-1": {"direction": ["[1 -1 0]", null, "[0 1 1]"], "change_in_formation_energy_meV": [-142, 0, -4], "mean_distance_from_P_to_its_4_nearest_P_Å": [2.244, 2.247, 2.248], "mean_distance_from_an_empty_site_of_In_to_its_neighbours_Å": [2.293, 2.306, 2.324]}}}, "run_times": ["HSE06 relaxation and search for lower states of the perfect supercell, in the DFT code (256 atoms): 72 s on one H200.", "HSE06 relaxation and search for lower states, in the DFT code (255 atoms): 70 s on one H200.", "HSE06 relaxations and searches for lower states under strain of the perfect supercell, in the DFT code, 5 runs (256 atoms): 115 to 225 s each on one H200.", "HSE06 relaxations and searches for lower states under strain, in the DFT code (255 atoms): 484 s on one H200.", "DD-r²SCAN relaxation and search for lower states of the perfect supercell, in the DFT code (256 atoms): 83 s on one H200.", "DD-r²SCAN relaxation and search for lower states, in the DFT code (255 atoms): 87 s on one H200.", "r²SCAN relaxation and search for lower states of the perfect supercell, in the DFT code (256 atoms): 167 s on 32 vCPUs (AMD EPYC).", "r²SCAN relaxation and search for lower states, in the DFT code (255 atoms): 332 s on 32 vCPUs (Intel Xeon)."]}